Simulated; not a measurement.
{"reaction": "Si(CH3)3(OCH3) + Si(OH)2(OSiH3)2 → Si(CH3)3(OSi(OH)(OSiH3)2) + CH3OH", "site": "Si(OH)2(OSiH3)2 stands for a geminal silanol. The surface is silica.", "what": "Exchange. It breaks Si–O and H–O, and makes Si–O and H–O.", "about": "In area-selective deposition, unwanted growth often starts at a few sites or flaws of the surface that should stay bare. This is one first reaction at such a site, of a precursor, a fragment of one, an inhibitor, a co-reactant or a by-product. The second reactant is a small molecule that stands for one site of a surface, and its other groups only cap the bonds that would go on into the solid. It's free in the gas, so it lacks the solid's stiffness, crowding and neighbouring sites, and a cap that bends round and binds can set a value or a trend. Each molecule is taken as a monomer, though some dimerise, as many of Al's do. The entropies and rates are those of two free molecules, so they don't give a chance of sticking to a surface. The reaction was listed by rule, so the same pair may react faster in another way, and its molecules may never have been made. A complex may be held by a cap, and needn't be the lowest. Formulas show which atoms were joined at the start, and no multiple bonds.", "method": {"program": "PySCF 2.15.1, in Gaussian basis sets with density fitting. Elements beyond Kr have scalar-relativistic core potentials, and lighter ones no relativity.", "search": "The learned potential OrbMol-v2 searched each molecule's shapes, conformers and spins. It sought the path from random guesses with the bonds half made, and by drawing the free molecules together, and followed each saddle down on both sides. Isomers of one complex are taken to interconvert freely.", "structures": "The lowest few forms of each molecule and the lowest path's saddles were relaxed in ωB97X-D3(BJ), in def2-TZVP with def2-SVP on C and H. So were that path's intermediates, and the reactants' complex and the deepest one where the potential binds them by over 34 kJ/mol, in one whole spin. That functional also gave the harmonic vibrations (by finite differences), the dipoles, the Mayer bond orders and the Hirshfeld charges, whose free atoms are spherical, spin-restricted Hartree–Fock ones.", "energies": "Single points on those structures in def2-TZVPD, with no counterpoise correction. ωB97M-V is the main method, and each molecule has the spin that is lowest in it. Open shells are unrestricted, and so is a singlet saddle, pair's complex or molecule with a partly filled d shell, where ωB97X-D3(BJ) finds that lower. Those states were tested for stability only in that functional, from which the others start. The d⁰ molecules of Cr, Ru and Os were tested too, unless a doubt says otherwise, but are taken as open shells only where all four functionals prefer that by 8 kJ/mol or more, since exact exchange favours it. Other singlet molecules are restricted and untested. r²SCAN has no exact exchange, and usually puts barriers too low. Spin–orbit coupling is left out, but for the levels of free O, OH and halogen atoms, which are from separate first-order PBE0 runs in our DFT code.", "thermal_terms": "Ideal gases at 1 bar, of rigid rotors with unscaled harmonic vibrations, each in one conformer. The entropy of modes under about 100 cm⁻¹ is damped by Grimme's formula. All the methods share these terms.", "rates": "Transition-state theory from the free reactants over each saddle, with Eckart's tunnelling. That is in series with their meeting, as hard spheres 5 Å across, and with the products' parting, by detailed balance with such a meeting (or for a single product, with its falling apart at kT/h). They're forward rates, in the limit of high pressure, with any complex in a steady state. An error of 10 kJ/mol changes one eightfold at 300 °C. The shared entropies' error can be tenfold too, and isn't in the spread."}, "known_errors": ["Against measurements on small molecules, ωB97M-V missed three of our five marks. Its reaction enthalpies are off by 7 kJ/mol on average (8%) in 27 cases with no transition metal, which passed, and by 20 (24%) in 14 with one, which missed. Its 16 rates of abstraction are off threefold on average, which passed. Its 12 other rates are off twentyfold, and their changes between like cases by 106%, which missed. The worst are its only two of transition metals: Ti(NMe2)4 with NH3 is ten million times too slow, for no known reason, and Fe(CO)4 with H2, which changes spin, 20,000 times too fast. Its 20 activation energies are off by 7 kJ/mol (42%), which missed. In that order CCSD(T), which lacks that Ti case, is off by 6%, 16%, elevenfold, eightfold and 21%. Four more cases have no calculated rate. Nearly all the rates are of silanes and germanes, and none is of Mo, W, Ru, Rh or Ir, nor of an exchange between centres, a silylation, an addition to an oxo or a transfer of O.", "In 47 random cases with a rate, most of them small, a separate search from other random starts gave one over ten times higher in 1 (2%), by 300,000 times, and over ten times lower in 2.", "DFT refines only the potential's lowest saddle for a stage, unless that fails. ", "No site's model was checked against a measurement on a surface. So a small difference between two sites may be chance."], "molecules": {"Si(CH3)3(OCH3)": {"spin": "singlet", "reacting_bonds": ["Si–O 1.66 Å, order 1.12"], "charges_e": ["Si +0.43"], "dipole_D": 1.14, "symmetry_number": 1}, "Si(OH)2(OSiH3)2": {"spin": "singlet", "reacting_bonds": ["H–O 0.96 Å, order 0.93"], "dipole_D": 1.16, "symmetry_number": 1}, "Si(CH3)3(OSi(OH)(OSiH3)2)": {"spin": "singlet", "reacting_bonds": ["Si–O 1.67 Å, order 1.02"], "charges_e": ["Si +0.46"], "dipole_D": 0.91, "symmetry_number": 1}, "CH3OH": {"spin": "singlet", "reacting_bonds": ["H–O 0.96 Å, order 0.98"], "dipole_D": 1.78, "symmetry_number": 1}}, "reaction_enthalpy_at_298_K_kJ_mol": {"ωB97M-V": -24.0, "PW6B95-D3(BJ)": -27.0, "PBE0-D3(BJ)": -26.4, "r²SCAN-D4": -23.5, "range": "3.5 kJ/mol, 14% of their mean size", "signs": "agree"}, "of_which_zero_point_kJ_mol": 0.6, "reaction_entropy_at_298_K_J_mol_K": -17.5, "ωB97M-V_reaction_free_energy_at_1_bar_kJ_mol": {"100 °C": -17.0, "200 °C": -14.2, "300 °C": -11.4, "400 °C": -8.3}, "paths": [{"whole_spin": "singlet", "tries": 224, "path": "The lowest found. A lower one may exist.", "stages": [{"saddle_between": "the reactants' complex and the products' complex, by descents on the potential, whose saddle is like this one", "imaginary_mode_cm-1": "218i", "enthalpy_over_the_free_reactants_at_298_K_kJ_mol": {"ωB97M-V": 88.9, "PW6B95-D3(BJ)": 88.9, "PBE0-D3(BJ)": 88.2, "r²SCAN-D4": 87.8, "range": "1.1 kJ/mol, 1% of their mean size", "signs": "agree"}, "of_which_zero_point_kJ_mol": 5.9, "entropy_at_298_K_J_mol_K": -215.0, "parting": ["Si–O 1.88 Å, order 0.67", "H–O 1.45 Å, order 0.19"], "forming": ["Si–O 2.07 Å, order 0.49", "H–O 1.03 Å, order 0.74"], "charge_on_the_first_reactants_atoms_e": 0.19, "structure_Å": "C 0.00 0.00 0.00; H 0.76 -0.28 -0.74; H 0.24 0.98 0.43; H -0.04 -0.75 0.80; O -1.30 0.08 -0.60; Si -1.64 0.93 -2.25; C -0.54 0.43 -3.67; H -1.10 -0.09 -4.46; H 0.26 -0.24 -3.32; H -0.04 1.31 -4.11; C -0.79 2.52 -1.64; H -0.93 3.29 -2.42; H 0.30 2.42 -1.49; H -1.23 2.92 -0.72; C -3.40 1.48 -2.50; H -3.46 2.57 -2.68; H -3.99 1.25 -1.60; H -3.86 0.95 -3.34; O -2.37 -1.01 -2.24; H -1.69 -0.80 -0.97; Si -2.88 -2.10 -3.28; O -3.41 -1.34 -4.64; H -3.75 -1.90 -5.34; O -1.71 -3.16 -3.70; Si -0.14 -3.39 -3.33; H 0.21 -2.74 -2.04; H 0.74 -2.82 -4.39; H 0.12 -4.85 -3.22; O -4.10 -2.98 -2.63; Si -4.91 -2.72 -1.23; H -5.59 -1.40 -1.23; H -3.98 -2.77 -0.06; H -5.92 -3.79 -1.08"}], "lowest_complexes_found": [{"what": "the products' complex", "enthalpy_over_the_free_reactants_at_298_K_kJ_mol": {"ωB97M-V": -57.5, "PW6B95-D3(BJ)": -58.1, "PBE0-D3(BJ)": -60.8, "r²SCAN-D4": -59.0, "range": "3.3 kJ/mol, 6% of their mean size", "signs": "agree"}, "entropy_at_298_K_J_mol_K": -183.5, "parting": ["Si–O 4.22 Å, order 0.00", "H–O 2.05 Å, order 0.03"], "forming": ["Si–O 1.67 Å, order 1.00", "H–O 0.97 Å, order 0.95"], "charge_on_the_first_reactants_atoms_e": 0.13}, {"what": "the reactants' complex", "enthalpy_over_the_free_reactants_at_298_K_kJ_mol": {"ωB97M-V": -42.3, "PW6B95-D3(BJ)": -43.5, "PBE0-D3(BJ)": -44.9, "r²SCAN-D4": -42.8, "range": "2.6 kJ/mol, 6% of their mean size", "signs": "agree"}, "entropy_at_298_K_J_mol_K": -187.3, "parting": ["Si–O 1.68 Å, order 0.99", "H–O 0.98 Å, order 0.90"], "forming": ["Si–O 3.78 Å, order 0.00", "H–O 1.78 Å, order 0.06"], "charge_on_the_first_reactants_atoms_e": 0.12}]}], "rates": {"°C": [100, 200, 300, 400], "log10_rate_constant_cm3_per_molecule_and_s": {"ωB97M-V": [-30.1, -27.4, -25.6, -24.3], "PW6B95-D3(BJ)": [-30.1, -27.4, -25.6, -24.3], "PBE0-D3(BJ)": [-30.0, -27.3, -25.5, -24.2], "r²SCAN-D4": [-30.0, -27.3, -25.5, -24.2], "range": [0.1, 0.1, 0.1, 0.1]}, "ωB97M-V_log10_chance_per_collision": [-20.6, -17.9, -16.1, -14.9], "ωB97M-V_limited_at_300_°C_by": "a saddle", "ωB97M-V_tunnelling_factor_at_the_highest_saddle": [1.0, 1.0, 1.0, 1.0]}, "run_times": ["search over shapes, conformers and spins, with the learned potential OrbMol-v2, 3 runs (6 to 18 atoms): 12 to 82 s each on 4 vCPUs (AMD EPYC).", "ωB97X-D3(BJ) relaxations and vibrations, and single points in four functionals, in PySCF, 2 runs (15 to 18 atoms): 464 to 1,181 s each on 8 vCPUs (AMD EPYC).", "search over shapes, conformers and spins, with the learned potential OrbMol-v2 (27 atoms): 154 s on 16 vCPUs (AMD EPYC).", "ωB97X-D3(BJ) relaxations and vibrations, and single points in four functionals, in PySCF (27 atoms): 2,487 s on 16 vCPUs (AMD EPYC).", "ωB97X-D3(BJ) relaxations and vibrations, and single points in four functionals, in PySCF (6 atoms): 31 s on 4 vCPUs (AMD EPYC).", "search for a reaction's path, with the learned potential OrbMol-v2, 2 runs (33 atoms): 1,299 to 1,407 s each on 16 vCPUs (AMD EPYC).", "ωB97X-D3(BJ) saddle search and vibrations, and single points in four functionals, in PySCF (33 atoms): 4,479 s on 32 vCPUs (AMD EPYC).", "ωB97X-D3(BJ) relaxation of a complex, its vibrations, and single points in four functionals, in PySCF, 2 runs (33 atoms): 3,924 to 3,995 s each on 32 vCPUs (AMD EPYC)."]}